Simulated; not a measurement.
{"material": "P2₁/c Bi₂O₃(010) on R-3m GeSb₂Te₄(0001)", "family": "junctions of semiconductors and insulators", "design": {"substrate": "GeSb2Te4", "film": "Bi2O3", "fit": 1}, "method": "One abrupt interface between two stoichiometric slabs in vacuum, at 0 K, with the film strained to the substrate. Indices are on the axes of each space group's standard setting. Each crystal was relaxed beforehand in r²SCAN+rVV10 in VASP. The learned potential PET-MAD ranked its faces and endings, and with D3 chose the arrangement, and but for magnetic metals and some other magnets set the film's thinning and inner displacements and each slab's far face, which DFT holds as they are. r²SCAN+rVV10 in our DFT code (PAW, 480 eV, dipole correction) relaxed up to 6 Å on each side of the interface, and the same atoms of each slab alone, for up to three pairs of endings. The values are those of the pair with the highest work of separation less the cost of its two cuts, which is the potential's less what the bare slabs gain in DFT. Band edges are those of the unstrained bulk crystals in HSE06, plus any spin–orbit shift, lined up by the atoms' potentials in each slab's middle, and followed to the interface along any field there. The spin–orbit shifts of GeSb₂Te₄ and Bi₂O₃ are HSE06's own, on that build. They're how far the whole zone's edges move, against the mean potential, when the coupling is turned on.", "check_against_measurements": {"summary": "The valence offsets were compared with published measurements on 103 pairs, whatever face was measured, and the conduction offsets on 40, many of them derived from measured gaps. They were 0.91 and 0.93 eV off (root mean square). Half of the valence offsets were within 0.38 eV, but 19 missed by over 1 eV, and the worst by 3.9 eV. Sorted afterwards, those with a face that is said to be made neutral by a partly filled plane, or with a warning of a field, did no better than predicting no change, and those with a gap of over 6 eV were about 1.2 eV off. The work and the dipole are unchecked. About a fifth of the library was added after this comparison: most of its magnets, ordered alloys and semimetals, every crystal of over 24 atoms, and those with Pr, Nd or a noble gas.", "properties": {"valence offset": {"bar": "missed, with a mean error in a change of 0.92 eV, against a bar of 0.35 and 1.76 for predicting no change", "least_change_taken_as_resolved": "0.95 eV"}, "conduction offset": {"bar": "missed, with a mean error in a change of 0.70 eV, against a bar of 0.35 and 1.42 for predicting no change", "least_change_taken_as_resolved": "0.95 eV"}}}, "known_limit": "Our DFT code often warns that a k-mesh, which is shifted off Γ, lacks the crystal's symmetry. For 107 bulk crystals with that warning, the HSE06 gaps were within 0.1 eV of VASP's. Its effect on the slabs is untested.", "warnings": ["GeSb₂Te₄ is a small ordered cell, which stands for a crystal whose mixed atoms are usually disordered. Its gap and band edges may differ from a random one's by a few tenths of an eV.", "Nothing tests how far the two crystals would react in time, or whether this interface could be grown. Other faces, endings or oxygen contents can give very different values."], "caution": "Some of these results are doubtful; see the notes after them.", "substrate": {"formula": "GeSb2Te4", "space_group": "R-3m", "lattice_lengths_A": [4.26, 4.26, 41.25], "face": "(0001)", "cells_in_the_ending": 1, "outer_planes_before_relaxing": "Te, Sb at 1.7 Å", "on_the_relaxed_bare_face": "each element's outermost atom lies at a depth of 0.0 Å for Te, 1.7 Å for Sb and 5.4 Å for Ge", "hse06_gap_eV": 0.12, "r2scan_rvv10_gap_without_spin_orbit_coupling_eV": 0.31, "spin_orbit_coupling_included": true, "bare_ionisation_energy_eV": 4.57, "bare_electron_affinity_eV": 4.44}, "film": {"formula": "Bi2O3", "space_group": "P2_1/c", "lattice_lengths_A": [5.869, 8.058, 7.445], "face": "(010)", "cells_in_the_ending": 1, "outer_planes_before_relaxing": "BiO, BiO₂ at 1.3 Å, BiO₂ at 2.0 Å", "on_the_relaxed_bare_face": "each element's outermost atom lies at a depth of 0.0 Å for O and 0.1 Å for Bi", "note": "The lattice lengths are the unstrained crystal's, and the bare levels the strained film's.", "hse06_gap_eV": 2.94, "r2scan_rvv10_gap_without_spin_orbit_coupling_eV": 2.6, "spin_orbit_coupling_included": true, "bare_ionisation_energy_eV": 5.71, "bare_electron_affinity_eV": 2.77}, "fit": "2 cells of Bi₂O₃(010) on 5 of GeSb₂Te₄(0001), with [001] along [10-10], in 78.6 Å² and 170 atoms; the film is strained by +2.5% and −4.9% in the plane and +2.1% along its normal", "values": {"valence_offset_eV": -1.34, "conduction_offset_eV": 1.48, "work_of_separation_J_per_m2": 0.27, "shortest_distance_across_A": 3.09, "interface_dipole_eV": -0.2, "alignment": "straddling (type I), with the lower conduction edge in GeSb₂Te₄ and the higher valence edge in GeSb₂Te₄"}, "standard_errors": {}, "definitions": {"valence_offset_eV": "The film's valence edge less the substrate's.", "conduction_offset_eV": "The film's conduction edge less the substrate's.", "work_of_separation_J_per_m2": "The energy to part the interface into two relaxed slabs, with the film still strained.", "shortest_distance_across_A": "The shortest distance between an atom of the substrate and one of the film.", "interface_dipole_eV": "How far joining raises the film's levels against the substrate's, from where a common vacuum level puts them."}, "search": ["the learned potential PET-MAD, with D3's dispersion, relaxed 32 placings, and has a work of separation of 0.26 J/m² for this one", "GeSb₂Te₄ ends, before relaxing and in one cell of its face, in Te, Sb at 1.7 Å", "Bi₂O₃ ends, before relaxing and in one cell of its face, in BiO, BiO₂ at 1.3 Å, BiO₂ at 2.0 Å"], "other_endings": [], "bonding": "shortest distance across 3.09 Å (O–Te, the film's atom first); contacts within 1.17 times their covalent radii and 0.7 Å of both atoms' shortest: none", "structure": {"cell_A": [[0.0, 7.378, 0.0], [-10.65, -3.689, 0.0], [0.0, 0.0, 60.48]], "symbols": "Te Sb Te Ge Te Sb Te Te Sb Te Ge Te Sb Te Te Sb Te Ge Te Sb Te Te Sb Te Ge Te Sb Te Te Sb Te Ge Te Sb Te Te Sb Te Ge Te Sb Te Te Sb Te Ge Te Sb Te Te Sb Te Ge Te Sb Te Te Sb Te Ge Te Sb Te Te Sb Te Ge Te Sb Te O Bi O Bi O O Bi O Bi O O Bi O Bi O O Bi O Bi O O Bi O Bi O O Bi O Bi O O Bi O Bi O O Bi O Bi O O Bi O Bi O O Bi O Bi O O Bi O Bi O O Bi O Bi O O Bi O Bi O O Bi O Bi O O Bi O Bi O O Bi O Bi O O Bi O Bi O O Bi O Bi O O Bi O Bi O O Bi O Bi O", "substrate_atoms": 70, "positions_from_the_learned_potential_A": [[-8.52, 2.46, 6.78], [-6.38, 1.23, 8.48], [-8.52, 0.0, 10.49], [-8.52, 2.46, 12.14], [-6.39, 1.23, 13.83], [-6.39, 3.69, 15.84], [-8.52, 2.46, 17.54], [-6.39, 1.23, 20.5], [-8.52, 0.0, 22.2], [-8.52, 2.46, 24.21], [-6.39, 1.23, 25.9], [-6.38, 3.67, 27.56], [-8.57, 2.45, 29.55], [-6.46, 1.19, 31.18], [-4.26, 2.46, 6.78], [-2.12, 1.23, 8.48], [-4.26, 0.0, 10.49], [-4.26, 2.46, 12.14], [-2.13, 1.23, 13.83], [-2.13, 3.69, 15.84], [-4.26, 2.46, 17.54], [-2.13, 1.23, 20.5], [-4.26, 0.0, 22.2], [-4.26, 2.46, 24.21], [-2.13, 1.23, 25.9], [-2.13, 3.71, 27.57], [-4.27, 2.47, 29.59], [-2.09, 1.25, 31.3], [-6.39, -1.23, 6.78], [-4.25, 4.92, 8.48], [-6.39, 3.69, 10.49], [-6.39, -1.23, 12.14], [-4.26, 4.92, 13.83], [-4.26, -0.0, 15.84], [-6.39, -1.23, 17.54], [-4.26, 4.92, 20.5], [-6.39, 3.69, 22.2], [-6.39, -1.23, 24.21], [-4.26, 4.92, 25.9], [-4.25, 0.01, 27.54], [-6.36, -1.23, 29.5], [-4.27, 4.93, 31.3], [-10.65, -1.23, 6.78], [-8.51, -2.46, 8.48], [-10.65, -3.69, 10.49], [-10.65, -1.23, 12.14], [-8.52, -2.46, 13.83], [-8.52, -0.0, 15.84], [-10.65, -1.23, 17.54], [-8.52, -2.46, 20.5], [-10.65, -3.69, 22.2], [-10.65, -1.23, 24.21], [-8.52, -2.46, 25.9], [-8.5, 0.01, 27.54], [-0.05, 2.43, 29.56], [-8.48, -2.42, 31.19], [-2.13, 6.15, 6.78], [-10.64, 1.23, 8.48], [-2.13, 3.69, 10.49], [-2.13, 6.15, 12.14], [-0.0, 4.92, 13.83], [-0.0, 7.38, 15.84], [-2.13, 6.15, 17.54], [-0.0, 4.92, 20.5], [-2.13, 3.69, 22.2], [-2.13, 6.15, 24.21], [-0.0, 4.92, 25.9], [-0.02, 0.01, 27.56], [-2.13, 6.13, 29.61], [-0.02, 4.91, 31.28], [-0.95, 3.8, 53.7], [-10.16, -1.39, 53.62], [-3.45, 5.31, 52.53], [-2.41, 0.19, 52.44], [-3.46, 2.49, 52.24], [-0.67, 1.64, 51.93], [-1.82, 4.08, 51.79], [-0.89, 6.3, 51.62], [-4.71, 2.06, 50.59], [-3.28, 0.3, 50.52], [-3.33, 4.0, 49.59], [-4.72, 5.67, 49.47], [-0.83, 2.56, 48.37], [-1.93, 0.34, 48.31], [-0.76, 5.36, 48.15], [-3.56, -1.21, 47.75], [-2.39, 3.82, 47.59], [-3.49, 1.6, 47.53], [-10.25, 2.14, 46.41], [-1.01, 0.15, 46.27], [-1.01, 3.84, 45.52], [-10.25, -1.54, 45.38], [-3.49, 5.29, 44.26], [-2.39, 0.13, 44.2], [-3.56, 2.48, 44.04], [-0.76, 1.67, 43.64], [-1.93, 4.03, 43.48], [-0.83, 6.24, 43.42], [-4.72, 2.01, 42.29], [-3.3, 0.32, 42.16], [-3.3, 4.0, 41.4], [-4.72, 5.7, 41.27], [-0.83, 2.56, 40.14], [-1.93, 0.34, 40.08], [-0.76, 5.36, 39.92], [-3.56, -1.21, 39.52], [-2.39, 3.82, 39.37], [-3.48, 1.61, 39.31], [-10.25, 2.18, 38.2], [-0.98, 0.16, 38.09], [-1.01, 3.86, 37.17], [-10.23, -1.58, 37.06], [-3.45, 5.25, 36.07], [-2.5, 0.08, 35.93], [-3.63, 2.51, 35.87], [-0.87, 1.66, 35.43], [-1.92, 3.98, 35.26], [-0.87, 6.19, 35.21], [-4.78, 1.93, 34.13], [-3.38, 0.36, 34.01], [-6.28, -1.73, 53.7], [-4.84, 4.14, 53.62], [-8.78, -0.22, 52.53], [-7.74, 2.03, 52.44], [-8.78, 4.33, 52.24], [-6.0, 3.49, 51.93], [-7.15, -1.45, 51.79], [-6.22, 0.76, 51.62], [-10.04, -3.47, 50.59], [-8.61, 2.15, 50.52], [-8.66, -1.53, 49.59], [-10.04, 0.14, 49.47], [-6.16, 4.4, 48.37], [-7.25, 2.18, 48.31], [-6.09, -0.17, 48.15], [-8.88, 0.64, 47.75], [-7.71, -1.72, 47.59], [-8.81, 3.44, 47.53], [-4.92, 0.3, 46.41], [-6.34, 1.99, 46.27], [-6.34, -1.7, 45.52], [-4.92, 3.99, 45.38], [-8.81, -0.24, 44.26], [-7.71, 1.97, 44.2], [-8.88, -3.05, 44.04], [-6.09, 3.52, 43.64], [-7.25, -1.5, 43.48], [-6.16, 0.71, 43.42], [-10.04, 3.86, 42.29], [-8.63, 2.16, 42.16], [-8.63, -1.53, 41.4], [-10.04, 0.17, 41.27], [-6.16, 4.4, 40.14], [-7.25, 2.18, 40.08], [-6.09, -0.17, 39.92], [-8.88, 0.64, 39.52], [-7.72, -1.71, 39.37], [-8.8, 3.46, 39.31], [-4.93, 0.34, 38.19], [-6.32, 2.01, 38.09], [-6.36, -1.63, 37.16], [-4.94, 3.97, 37.13], [-8.76, -0.28, 36.01], [-7.83, 1.95, 35.86], [-8.95, -3.0, 35.71], [-6.18, 3.54, 35.46], [-7.21, -1.54, 35.21], [-6.19, 0.72, 35.15], [-10.18, 3.7, 34.06], [-8.68, 2.21, 33.94]], "relaxed_positions_A": [[-8.52, 2.46, 6.78], [-6.38, 1.23, 8.48], [-8.52, 0.0, 10.49], [-8.52, 2.46, 12.14], [-6.39, 1.23, 13.83], [-6.39, 3.69, 15.84], [-8.52, 2.46, 17.54], [-6.39, 1.23, 20.5], [-8.52, 0.0, 22.2], [-8.52, 2.46, 24.21], [-6.39, 1.23, 25.9], [-6.39, 3.68, 27.57], [-8.56, 2.46, 29.55], [-6.46, 1.2, 31.21], [-4.26, 2.46, 6.78], [-2.12, 1.23, 8.48], [-4.26, 0.0, 10.49], [-4.26, 2.46, 12.14], [-2.13, 1.23, 13.83], [-2.13, 3.69, 15.84], [-4.26, 2.46, 17.54], [-2.13, 1.23, 20.5], [-4.26, 0.0, 22.2], [-4.26, 2.46, 24.21], [-2.13, 1.23, 25.9], [-2.13, 3.71, 27.59], [-4.27, 2.46, 29.61], [-2.12, 1.26, 31.33], [-6.39, -1.23, 6.78], [-4.25, 4.92, 8.48], [-6.39, 3.69, 10.49], [-6.39, -1.23, 12.14], [-4.26, 4.92, 13.83], [-4.26, 0.0, 15.84], [-6.39, -1.23, 17.54], [-4.26, 4.92, 20.5], [-6.39, 3.69, 22.2], [-6.39, -1.23, 24.21], [-4.26, 4.92, 25.9], [-4.25, 0.02, 27.55], [-6.37, -1.23, 29.51], [-4.27, 4.94, 31.32], [-10.65, -1.23, 6.78], [-8.51, -2.46, 8.48], [-10.65, -3.69, 10.49], [-10.65, -1.23, 12.14], [-8.52, -2.46, 13.83], [-8.52, 0.0, 15.84], [-10.65, -1.23, 17.54], [-8.52, -2.46, 20.5], [-10.65, -3.69, 22.2], [-10.65, -1.23, 24.21], [-8.52, -2.46, 25.9], [-8.51, 0.01, 27.56], [-0.06, 2.44, 29.58], [-8.47, -2.41, 31.21], [-2.13, 6.15, 6.78], [-10.64, 1.23, 8.48], [-2.13, 3.69, 10.49], [-2.13, 6.15, 12.14], [0.0, 4.92, 13.83], [0.0, 7.38, 15.84], [-2.13, 6.15, 17.54], [0.0, 4.92, 20.5], [-2.13, 3.69, 22.2], [-2.13, 6.15, 24.21], [0.0, 4.92, 25.9], [-0.02, 0.01, 27.57], [-2.13, 6.13, 29.64], [-0.02, 4.92, 31.31], [-0.95, 3.82, 53.7], [-10.16, -1.38, 53.62], [-3.45, 5.32, 52.53], [-2.41, 0.2, 52.44], [-3.46, 2.5, 52.24], [-0.67, 1.66, 51.93], [-1.82, 4.09, 51.79], [-0.89, 6.31, 51.62], [-4.71, 2.08, 50.59], [-3.28, 0.32, 50.52], [-3.33, 4.01, 49.59], [-4.72, 5.69, 49.47], [-0.83, 2.57, 48.37], [-1.93, 0.35, 48.31], [-0.76, 5.37, 48.15], [-3.56, -1.19, 47.75], [-2.39, 3.83, 47.59], [-3.48, 1.61, 47.53], [-10.25, 2.16, 46.41], [-1.01, 0.16, 46.27], [-1.01, 3.85, 45.52], [-10.25, -1.53, 45.38], [-3.48, 5.3, 44.26], [-2.38, 0.14, 44.2], [-3.56, 2.49, 44.04], [-0.76, 1.68, 43.63], [-1.93, 4.04, 43.48], [-0.83, 6.26, 43.42], [-4.72, 2.02, 42.29], [-3.3, 0.33, 42.16], [-3.3, 4.02, 41.4], [-4.72, 5.71, 41.26], [-0.83, 2.57, 40.14], [-1.93, 0.35, 40.08], [-0.76, 5.37, 39.92], [-3.56, -1.19, 39.52], [-2.39, 3.84, 39.39], [-3.49, 1.61, 39.31], [-10.25, 2.18, 38.2], [-0.98, 0.16, 38.09], [-1.01, 3.85, 37.15], [-10.24, -1.58, 37.07], [-3.45, 5.24, 36.05], [-2.49, 0.08, 35.93], [-3.62, 2.51, 35.87], [-0.85, 1.64, 35.43], [-1.92, 3.98, 35.26], [-0.87, 6.19, 35.21], [-4.78, 1.94, 34.14], [-3.36, 0.37, 34.01], [-6.28, -1.72, 53.7], [-4.84, 4.15, 53.62], [-8.78, -0.21, 52.53], [-7.74, 2.05, 52.44], [-8.78, 4.34, 52.24], [-6.0, 3.5, 51.93], [-7.15, -1.44, 51.79], [-6.22, 0.78, 51.62], [-10.03, -3.46, 50.59], [-8.61, 2.16, 50.52], [-8.66, -1.52, 49.59], [-10.04, 0.15, 49.47], [-6.16, 4.41, 48.37], [-7.25, 2.19, 48.31], [-6.09, -0.16, 48.15], [-8.88, 0.65, 47.75], [-7.71, -1.71, 47.59], [-8.81, 3.46, 47.53], [-4.92, 0.31, 46.41], [-6.34, 2.0, 46.27], [-6.34, -1.68, 45.52], [-4.92, 4.0, 45.38], [-8.81, -0.23, 44.26], [-7.71, 1.98, 44.2], [-8.88, -3.04, 44.04], [-6.09, 3.53, 43.63], [-7.25, -1.49, 43.48], [-6.16, 0.72, 43.42], [-10.04, 3.87, 42.29], [-8.63, 2.17, 42.16], [-8.63, -1.52, 41.4], [-10.04, 0.18, 41.26], [-6.16, 4.41, 40.14], [-7.25, 2.19, 40.08], [-6.09, -0.16, 39.92], [-8.88, 0.65, 39.52], [-7.72, -1.69, 39.39], [-8.81, 3.46, 39.3], [-4.93, 0.35, 38.2], [-6.32, 2.01, 38.08], [-6.37, -1.65, 37.14], [-4.95, 3.98, 37.14], [-8.77, -0.28, 35.98], [-7.83, 1.94, 35.87], [-8.95, -3.0, 35.72], [-6.16, 3.52, 35.45], [-7.22, -1.55, 35.21], [-6.18, 0.72, 35.16], [-10.18, 3.7, 34.07], [-8.67, 2.23, 33.95]], "largest_force_eV_per_A": 0.066}, "notes_on_the_results": {"warnings": ["Spin–orbit coupling may close or invert GeSb₂Te₄'s gap, so its edges may be out by a few tenths of an eV.", "The comparison with measurements had no search of the whole zone, and took every spin–orbit shift from r²SCAN, so it doesn't test how the edges of GeSb₂Te₄ and Bi₂O₃ are found here."]}, "run_times": ["structure search with the learned potential PET-MAD and D3 (170 atoms): 418 s on 16 vCPUs (AMD EPYC).", "r²SCAN+rVV10 potentials and edges of a bulk crystal in our DFT code, 2 runs (7 to 20 atoms): 8 to 18 s each on 16 vCPUs (AMD EPYC, Intel Xeon).", "HSE06 band edges of a bulk crystal in our DFT code (7 atoms): 31 s on 16 vCPUs (AMD EPYC).", "HSE06 band edges of a bulk crystal in our DFT code (20 atoms): 19 s on 60 vCPUs (Intel Xeon).", "r²SCAN+rVV10 relaxation of a slab in our DFT code, 3 runs (70 to 170 atoms): 39 to 602 s each on 16 vCPUs (AMD EPYC, Intel Xeon).", "r²SCAN+rVV10 single point of a slab in our DFT code, 3 runs (70 to 170 atoms): 30 to 364 s each on 16 vCPUs (AMD EPYC).", "HSE06 band edges of GeSb₂Te₄, at listed points and over the zone, in our DFT code (7 atoms): 35 s on 16 vCPUs (Intel Xeon).", "HSE06 band edges of GeSb₂Te₄ over the zone, without and with spin–orbit coupling, each started from r²SCAN, in our DFT code (7 atoms): 131 s on 16 vCPUs (Intel Xeon).", "HSE06 band edges of Bi₂O₃, at listed points and over the zone, in our DFT code (20 atoms): 18 s on 16 vCPUs (AMD EPYC).", "HSE06 band edges of Bi₂O₃ over the zone, without and with spin–orbit coupling, each started from r²SCAN, in our DFT code (20 atoms): 169 s on 16 vCPUs (Intel Xeon)."]}